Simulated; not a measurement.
{"series": "Diffusion of H as an interstitial along grain boundaries of CoSi (B20)", "what_changes": "the boundary", "about": "These values are gathered from the members' own records, and the series may have further members that aren't given here. A pair of members is compared in the methods that have both. The methods disagree on it if two put it in opposite orders, each by more than any stated margin, and it's otherwise too close to tell if one is within that margin. Signs are counted likewise. A percentage is null where the mean size is within the margin. Agreement between methods doesn't show that they're right.", "quantities": [{"quantity": "migration barrier in the easiest direction, in eV", "methods_and_checks": ["Each migration barrier counts from the lowest state in its own cell, so a boundary that binds the mover can have a higher one than the crystal and still carry more. A migration barrier leaves out the cost of forming the defect. Antisites weren't sought beside a guest, while one of the host's own defects stands for any small group that was found with that atom less or more. Too few measurements could be compared to pass or fail our migration barriers in conducting compounds. The mean error of r²SCAN was 1.56 eV for 3 loosely measured activation energies of guests in films of TiN (205% of their size, with all of ours too high). Such measurements disagree widely, and a film may have open gaps between its grains."], "members": [{"member": "(110) twin boundary"}, {"member": "Σ5 (210) twin boundary"}, {"member": "Σ3 (112) twin boundary"}, {"member": "Σ3 (111) twin boundary"}]}, {"quantity": "segregation energy of the lowest state, in eV (negative where it's bound)", "methods_and_checks": ["Each migration barrier counts from the lowest state in its own cell, so a boundary that binds the mover can have a higher one than the crystal and still carry more. A migration barrier leaves out the cost of forming the defect. Antisites weren't sought beside a guest, while one of the host's own defects stands for any small group that was found with that atom less or more. Too few measurements could be compared to pass or fail our migration barriers in conducting compounds. The mean error of r²SCAN was 1.56 eV for 3 loosely measured activation energies of guests in films of TiN (205% of their size, with all of ours too high). Such measurements disagree widely, and a film may have open gaps between its grains."], "members": [{"member": "(110) twin boundary"}, {"member": "Σ5 (210) twin boundary"}, {"member": "Σ3 (112) twin boundary"}, {"member": "Σ3 (111) twin boundary"}]}, {"quantity": "migration barrier in the easiest direction less the perfect crystal's, in eV", "methods_and_checks": ["Each migration barrier counts from the lowest state in its own cell, so a boundary that binds the mover can have a higher one than the crystal and still carry more. A migration barrier leaves out the cost of forming the defect. Antisites weren't sought beside a guest, while one of the host's own defects stands for any small group that was found with that atom less or more. Too few measurements could be compared to pass or fail our migration barriers in conducting compounds. The mean error of r²SCAN was 1.56 eV for 3 loosely measured activation energies of guests in films of TiN (205% of their size, with all of ours too high). Such measurements disagree widely, and a film may have open gaps between its grains."], "members": [{"member": "(110) twin boundary"}, {"member": "Σ5 (210) twin boundary"}, {"member": "Σ3 (112) twin boundary"}, {"member": "Σ3 (111) twin boundary"}]}, {"quantity": "activation energy of that mover's dilute flux in the easiest direction less the perfect crystal's, in eV (with the segregation energy counted)", "methods_and_checks": ["Each migration barrier counts from the lowest state in its own cell, so a boundary that binds the mover can have a higher one than the crystal and still carry more. A migration barrier leaves out the cost of forming the defect. Antisites weren't sought beside a guest, while one of the host's own defects stands for any small group that was found with that atom less or more. Too few measurements could be compared to pass or fail our migration barriers in conducting compounds. The mean error of r²SCAN was 1.56 eV for 3 loosely measured activation energies of guests in films of TiN (205% of their size, with all of ours too high). Such measurements disagree widely, and a film may have open gaps between its grains."], "members": [{"member": "(110) twin boundary"}, {"member": "Σ5 (210) twin boundary"}, {"member": "Σ3 (112) twin boundary"}, {"member": "Σ3 (111) twin boundary"}]}]}